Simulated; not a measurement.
{"material": "P6₃/mmc NbSe₂(0001) on P6₃/mmc WS₂(0001)", "family": "metals on semiconductors and insulators", "design": {"substrate": "WS2", "film": "NbSe2", "fit": 1}, "method": "One abrupt interface between two stoichiometric slabs in vacuum, at 0 K, with the film strained to the substrate. Indices are on the axes of each space group's standard setting. Each crystal was relaxed beforehand in r²SCAN+rVV10 in VASP. The learned potential PET-MAD ranked its faces and endings, and with D3 chose the arrangement, and but for magnetic metals and some other magnets set the film's thinning and inner displacements and each slab's far face, which DFT holds as they are. r²SCAN+rVV10 in our DFT code (PAW, 480 eV, dipole correction) relaxed up to 6 Å on each side of the interface, and the same atoms of each slab alone, for up to three pairs of endings. The values are those of the pair with the highest work of separation less the cost of its two cuts, which is the potential's less what the bare slabs gain in DFT. Band edges are those of the unstrained bulk crystals in HSE06, plus any spin–orbit shift from r²SCAN in VASP, lined up by the atoms' potentials in each slab's middle, and followed to the interface along any field there.", "check_against_measurements": {"summary": "The barriers were compared with published measurements on 249 pairs, whatever face was measured and with a pair's two barriers related by its measured gap, and were 0.45 eV off for electrons and 0.53 for holes (root mean square), with the largest misses on wide gaps. Their differences between two substrates under one metal beat predicting none, though for electrons only narrowly without the gaps of over 5 eV, but those between two metals on one substrate didn't: they were 0.44 eV off against 0.38, though 70% of those measured at 0.2 eV or more had the right sign. The works were compared with those of 62 pairs, mostly from liquid drops on ceramics or glass and then raised by 28% (the median by which the solid metals' calculated surface energies exceed their liquids' measured surface tensions), and were 0.76 J/m² too high on average, most of all on nitrides, SiC and diamond, and their differences were worse than predicting none (1.04 against 0.54 J/m²). The dipole is unchecked. Where two metals' barriers were calculated to differ by 0.65 eV or more, the measured difference was typically a third of that, so a ranking of metals is the calculation's, and may not hold in real contacts. The 25 electron barriers that were calculated at 0.6 eV or less, with 1.5 eV or more for holes, were 0.5 eV too low on average. About a fifth of the library was added after this comparison: most of its magnets, ordered alloys and semimetals, every crystal of over 24 atoms, and those with Pr, Nd or a noble gas. Eleven electron barriers with those metals, seven of them Cr's, were then 0.77 eV off, or 0.43 without Cr on BN, which was 2.2 eV too low. Three more were stopped unfinished.", "properties": {"electron barrier": {"bar": "missed, with an error in a change of substrate of 0.63 eV, against a bar of 0.40 and 1.31 for predicting no change", "least_change_taken_as_resolved": "0.65 eV"}, "hole barrier": {"bar": "missed, with an error in a change of substrate of 0.80 eV, against a bar of 0.40 and 1.71 for predicting no change", "least_change_taken_as_resolved": "0.8 eV"}}, "failed": {"a barrier's change between two metals on one substrate": "an error of 0.44 eV, against a bar of 0.40 and 0.38 for predicting no change", "work of separation": "an error in a change of 1.04 J/m², against a bar of 0.45 and 0.54 for predicting no change"}}, "known_limit": "Against measurements of liquid metals on crystals with a gap, this method's works of separation did worse than predicting no change. They are those of ideal, clean faces, and can be many times the measured ones, above all on diamond, SiC and nitrides.", "warnings": ["Nothing tests how far the two crystals would react in time, or whether this interface could be grown. Other faces, endings or oxygen contents can give very different values."], "caution": "Some of these results are doubtful; see the notes after them.", "substrate": {"formula": "WS2", "space_group": "P6_3/mmc", "lattice_lengths_A": [3.167, 3.167, 12.419], "face": "(0001)", "cells_in_the_ending": 1, "outer_planes_before_relaxing": "S, W at 1.6 Å", "on_the_relaxed_bare_face": "each element's outermost atom lies at a depth of 0.0 Å for S and 1.6 Å for W", "hse06_gap_eV": 1.5, "r2scan_rvv10_gap_without_spin_orbit_coupling_eV": 1.11, "spin_orbit_coupling_included": true, "bare_ionisation_energy_eV": 5.46, "bare_electron_affinity_eV": 3.95}, "film": {"formula": "NbSe2", "space_group": "P6_3/mmc", "lattice_lengths_A": [3.467, 3.467, 12.687], "face": "(0001)", "cells_in_the_ending": 1, "outer_planes_before_relaxing": "Se, Nb at 1.7 Å", "on_the_relaxed_bare_face": "each element's outermost atom lies at a depth of 0.0 Å for Se and 1.6 Å for Nb", "note": "The lattice lengths are the unstrained crystal's, and the bare levels the strained film's.", "bare_work_function_eV": 5.88}, "fit": "7 cells of NbSe₂(0001) on 9 of WS₂(0001), with [41-50] along [11-20], in 78.2 Å² and 150 atoms; the film is strained by +3.6% and +3.6% in the plane and −2.6% along its normal", "values": {"electron_barrier_eV": 1.36, "hole_barrier_eV": 0.14, "work_of_separation_J_per_m2": 0.32, "shortest_distance_across_A": 3.4, "interface_dipole_eV": 0.56}, "standard_errors": {"electron_barrier_eV": 0.2, "hole_barrier_eV": 0.2, "interface_dipole_eV": 0.2}, "definitions": {"electron_barrier_eV": "The substrate's conduction edge less the Fermi level.", "hole_barrier_eV": "The Fermi level less the substrate's valence edge.", "work_of_separation_J_per_m2": "The energy to part the interface into two relaxed slabs, with the film still strained.", "shortest_distance_across_A": "The shortest distance between an atom of the substrate and one of the film.", "interface_dipole_eV": "How far joining raises the film's levels against the substrate's, from where a common vacuum level puts them.", "standard_errors": "Rough allowances for tied endings, a field in a slab, charge in r²SCAN's bands or a semimetal's gap on the k-mesh. They aren't statistical, and leave out the method's own error."}, "search": ["the learned potential PET-MAD, with D3's dispersion, relaxed 32 placings, and has a work of separation of 0.40 J/m² for this one", "WS₂ ends, before relaxing and in one cell of its face, in S, W at 1.6 Å", "NbSe₂ ends, before relaxing and in one cell of its face, in Se, Nb at 1.7 Å"], "other_endings": [], "bonding": "shortest distance across 3.40 Å (Se–S, the film's atom first); contacts within 1.17 times their covalent radii and 0.7 Å of both atoms' shortest: none", "structure": {"cell_A": [[9.502, 0.0, 0.0], [-4.751, 8.229, 0.0], [0.0, 0.0, 48.0]], "symbols": "S W S S W S S W S S W S S W S S W S S W S S W S S W S S W S S W S S W S S W S S W S S W S S W S S W S S W S S W S S W S S W S S W S S W S S W S S W S S W S S W S S W S S W S S W S S W S S W S S W S S W S S W S S W S Se Nb Se Se Nb Se Se Nb Se Se Nb Se Se Nb Se Se Nb Se Se Nb Se Se Nb Se Se Nb Se Se Nb Se Se Nb Se Se Nb Se Se Nb Se Se Nb Se", "substrate_atoms": 108, "positions_from_the_learned_potential_A": [[1.58, 0.91, 6.89], [-0.0, 1.83, 8.45], [1.58, 0.91, 10.01], [-0.0, 1.83, 13.06], [1.58, 0.91, 14.63], [-0.0, 1.83, 16.19], [1.58, 0.91, 19.27], [-0.0, 1.83, 20.84], [1.58, 0.91, 22.4], [0.0, 1.83, 25.45], [1.59, 0.92, 27.01], [0.0, 1.83, 28.58], [0.0, 3.66, 6.89], [-1.58, 4.57, 8.45], [0.0, 3.66, 10.01], [-1.58, 4.57, 13.06], [-0.0, 3.66, 14.63], [-1.58, 4.57, 16.19], [-0.0, 3.66, 19.27], [-1.58, 4.57, 20.84], [-0.0, 3.66, 22.4], [-1.58, 4.57, 25.44], [0.0, 3.66, 27.02], [-1.59, 4.57, 28.56], [-1.58, 6.4, 6.89], [-3.17, 7.31, 8.45], [-1.58, 6.4, 10.01], [-3.17, 7.31, 13.06], [-1.58, 6.4, 14.63], [-3.17, 7.31, 16.19], [-1.58, 6.4, 19.27], [-3.17, 7.31, 20.84], [-1.58, 6.4, 22.4], [-3.16, 7.32, 25.44], [-1.58, 6.4, 27.01], [-3.15, 7.31, 28.56], [4.75, 0.91, 6.89], [3.17, 1.83, 8.45], [4.75, 0.91, 10.01], [3.17, 1.83, 13.06], [4.75, 0.91, 14.63], [3.17, 1.83, 16.19], [4.75, 0.91, 19.27], [3.17, 1.83, 20.84], [4.75, 0.91, 22.4], [3.17, 1.83, 25.45], [4.75, 0.92, 27.02], [3.17, 1.83, 28.58], [3.17, 3.66, 6.89], [1.58, 4.57, 8.45], [3.17, 3.66, 10.01], [1.58, 4.57, 13.06], [3.17, 3.66, 14.63], [1.58, 4.57, 16.19], [3.17, 3.66, 19.27], [1.58, 4.57, 20.84], [3.17, 3.66, 22.4], [1.58, 4.58, 25.45], [3.17, 3.66, 27.01], [1.58, 4.58, 28.58], [1.58, 6.4, 6.89], [-0.0, 7.31, 8.45], [1.58, 6.4, 10.01], [-0.0, 7.31, 13.06], [1.58, 6.4, 14.63], [-0.0, 7.31, 16.19], [1.58, 6.4, 19.27], [-0.0, 7.31, 20.84], [1.58, 6.4, 22.4], [0.01, 7.32, 25.45], [1.59, 6.4, 27.02], [0.0, 7.31, 28.58], [7.92, 0.91, 6.89], [6.33, 1.83, 8.45], [7.92, 0.91, 10.01], [6.33, 1.83, 13.06], [7.92, 0.91, 14.63], [6.33, 1.83, 16.19], [7.92, 0.91, 19.27], [6.33, 1.83, 20.84], [7.92, 0.91, 22.4], [6.33, 1.83, 25.45], [7.92, 0.92, 27.01], [6.33, 1.83, 28.58], [6.34, 3.66, 6.89], [4.75, 4.57, 8.45], [6.33, 3.66, 10.01], [4.75, 4.57, 13.06], [6.33, 3.66, 14.63], [4.75, 4.57, 16.19], [6.33, 3.66, 19.27], [4.75, 4.57, 20.84], [6.33, 3.66, 22.4], [4.75, 4.58, 25.44], [6.33, 3.66, 27.01], [4.75, 4.59, 28.56], [4.75, 6.4, 6.89], [3.17, 7.31, 8.45], [4.75, 6.4, 10.01], [3.17, 7.31, 13.06], [4.75, 6.4, 14.63], [3.17, 7.31, 16.19], [4.75, 6.4, 19.27], [3.17, 7.31, 20.84], [4.75, 6.4, 22.4], [3.17, 7.32, 25.45], [4.75, 6.41, 27.0], [3.18, 7.33, 28.57], [-1.74, 7.12, 41.11], [2.33, 0.86, 39.49], [-1.74, 7.13, 37.89], [-3.79, 7.51, 35.0], [2.32, 0.85, 33.39], [-3.81, 7.51, 31.79], [4.37, 5.95, 41.11], [3.69, 7.91, 39.49], [4.37, 5.95, 37.89], [2.33, 6.33, 35.01], [3.67, 7.9, 33.4], [2.32, 6.32, 31.78], [7.09, 3.6, 41.11], [-3.1, 5.56, 39.49], [7.08, 3.6, 37.89], [5.04, 3.98, 35.01], [-3.1, 5.55, 33.39], [5.05, 3.96, 31.79], [0.98, 4.77, 41.11], [0.3, 6.74, 39.49], [0.97, 4.77, 37.89], [-1.07, 5.16, 35.0], [0.3, 6.74, 33.4], [-1.06, 5.18, 31.79], [3.69, 2.42, 41.11], [3.01, 4.38, 39.49], [3.69, 2.42, 37.89], [1.64, 2.81, 35.0], [3.01, 4.37, 33.39], [1.65, 2.81, 31.77], [6.41, 0.07, 41.11], [5.73, 2.03, 39.49], [6.4, 0.07, 37.89], [4.36, 0.46, 35.01], [5.73, 2.01, 33.4], [4.36, 0.46, 31.78], [0.3, 1.25, 41.11], [-0.38, 3.21, 39.49], [0.3, 1.25, 37.89], [7.76, 1.64, 35.01], [-0.39, 3.2, 33.39], [7.76, 1.63, 31.78]], "relaxed_positions_A": [[1.58, 0.91, 6.89], [-0.0, 1.83, 8.45], [1.58, 0.91, 10.01], [0.0, 1.83, 13.06], [1.58, 0.91, 14.63], [0.0, 1.83, 16.19], [1.58, 0.91, 19.27], [0.0, 1.83, 20.84], [1.58, 0.91, 22.4], [-0.0, 1.83, 25.47], [1.58, 0.92, 27.03], [-0.0, 1.83, 28.6], [0.0, 3.66, 6.89], [-1.58, 4.57, 8.45], [0.0, 3.66, 10.01], [-1.58, 4.57, 13.06], [0.0, 3.66, 14.63], [-1.58, 4.57, 16.19], [0.0, 3.66, 19.27], [-1.58, 4.57, 20.84], [0.0, 3.66, 22.4], [-1.59, 4.57, 25.46], [-0.0, 3.66, 27.03], [-1.59, 4.57, 28.58], [-1.58, 6.4, 6.89], [-3.17, 7.31, 8.45], [-1.58, 6.4, 10.01], [-3.17, 7.31, 13.06], [-1.58, 6.4, 14.63], [-3.17, 7.31, 16.19], [-1.58, 6.4, 19.27], [-3.17, 7.31, 20.84], [-1.58, 6.4, 22.4], [-3.16, 7.32, 25.46], [-1.58, 6.4, 27.02], [-3.16, 7.31, 28.58], [4.75, 0.91, 6.89], [3.17, 1.83, 8.45], [4.75, 0.91, 10.01], [3.17, 1.83, 13.06], [4.75, 0.91, 14.63], [3.17, 1.83, 16.19], [4.75, 0.91, 19.27], [3.17, 1.83, 20.84], [4.75, 0.91, 22.4], [3.17, 1.83, 25.47], [4.75, 0.91, 27.03], [3.17, 1.83, 28.6], [3.17, 3.66, 6.89], [1.58, 4.57, 8.45], [3.17, 3.66, 10.01], [1.58, 4.57, 13.06], [3.17, 3.66, 14.63], [1.58, 4.57, 16.19], [3.17, 3.66, 19.27], [1.58, 4.57, 20.84], [3.17, 3.66, 22.4], [1.58, 4.58, 25.47], [3.16, 3.66, 27.03], [1.58, 4.58, 28.6], [1.58, 6.4, 6.89], [-0.0, 7.31, 8.45], [1.58, 6.4, 10.01], [0.0, 7.31, 13.06], [1.58, 6.4, 14.63], [0.0, 7.31, 16.19], [1.58, 6.4, 19.27], [0.0, 7.31, 20.84], [1.58, 6.4, 22.4], [0.0, 7.32, 25.47], [1.59, 6.4, 27.03], [-0.0, 7.31, 28.59], [7.92, 0.91, 6.89], [6.33, 1.83, 8.45], [7.92, 0.91, 10.01], [6.33, 1.83, 13.06], [7.92, 0.91, 14.63], [6.33, 1.83, 16.19], [7.92, 0.91, 19.27], [6.33, 1.83, 20.84], [7.92, 0.91, 22.4], [6.33, 1.83, 25.47], [7.92, 0.92, 27.03], [6.33, 1.83, 28.6], [6.34, 3.66, 6.89], [4.75, 4.57, 8.45], [6.33, 3.66, 10.01], [4.75, 4.57, 13.06], [6.33, 3.66, 14.63], [4.75, 4.57, 16.19], [6.33, 3.66, 19.27], [4.75, 4.57, 20.84], [6.33, 3.66, 22.4], [4.74, 4.58, 25.46], [6.33, 3.66, 27.03], [4.75, 4.59, 28.58], [4.75, 6.4, 6.89], [3.17, 7.31, 8.45], [4.75, 6.4, 10.01], [3.17, 7.31, 13.06], [4.75, 6.4, 14.63], [3.17, 7.31, 16.19], [4.75, 6.4, 19.27], [3.17, 7.31, 20.84], [4.75, 6.4, 22.4], [3.16, 7.32, 25.47], [4.75, 6.41, 27.02], [3.17, 7.32, 28.59], [-1.75, 7.12, 41.38], [2.32, 0.85, 39.76], [-1.75, 7.12, 38.16], [-3.81, 7.53, 35.16], [2.34, 0.8, 33.52], [-3.83, 7.52, 31.91], [4.36, 5.94, 41.38], [3.68, 7.9, 39.76], [4.36, 5.94, 38.16], [2.32, 6.3, 35.16], [3.62, 7.88, 33.54], [2.31, 6.31, 31.89], [7.07, 3.59, 41.38], [-3.11, 5.55, 39.76], [7.07, 3.59, 38.16], [5.07, 3.96, 35.14], [-3.12, 5.61, 33.54], [5.09, 3.94, 31.94], [0.97, 4.77, 41.38], [0.29, 6.73, 39.76], [0.96, 4.77, 38.16], [-1.06, 5.16, 35.13], [0.32, 6.83, 33.54], [-1.04, 5.18, 31.94], [3.68, 2.41, 41.38], [3.0, 4.38, 39.76], [3.68, 2.42, 38.16], [1.67, 2.81, 35.13], [3.04, 4.4, 33.52], [1.68, 2.8, 31.9], [6.4, 0.06, 41.38], [5.72, 2.03, 39.76], [6.39, 0.07, 38.16], [4.34, 0.46, 35.19], [5.74, 1.92, 33.54], [4.35, 0.46, 31.87], [0.29, 1.24, 41.38], [-0.39, 3.2, 39.76], [0.28, 1.24, 38.16], [7.78, 1.64, 35.16], [-0.37, 3.18, 33.52], [7.78, 1.63, 31.9]], "largest_force_eV_per_A": 0.054}, "notes_on_the_results": {"warnings": ["The Fermi level has reached r²SCAN's own valence band, whose carriers hold it back, so the barriers are less sure. The edges are read just behind the relaxed atoms."]}, "run_times": ["structure search with the learned potential PET-MAD and D3 (150 atoms): 147 s on 16 vCPUs (AMD EPYC).", "r²SCAN+rVV10 potentials and edges of a bulk crystal in our DFT code (6 atoms): 7 s on 16 vCPUs (AMD EPYC).", "HSE06 band edges of a bulk crystal in our DFT code (6 atoms): 10 s on 16 vCPUs (AMD EPYC).", "r²SCAN+rVV10 relaxation of a slab in our DFT code, 3 runs (42 to 150 atoms): 31 to 455 s each on 16 vCPUs (AMD EPYC, Intel Xeon).", "r²SCAN+rVV10 single point of a slab in our DFT code, 3 runs (42 to 150 atoms): 33 to 282 s each on 16 vCPUs (AMD EPYC)."]}